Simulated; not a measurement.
{"material": "Pm-3m TaIr₃(100) on Fm-3m SrO(100)", "family": "metals on semiconductors and insulators", "design": {"substrate": "SrO", "film": "TaIr3", "fit": 1}, "method": "One abrupt interface between two stoichiometric slabs in vacuum, at 0 K, with the film strained to the substrate. Indices are on the axes of each space group's standard setting. Each crystal was relaxed beforehand in r²SCAN+rVV10 in VASP. The learned potential PET-MAD ranked its faces and endings, and with D3 chose the arrangement, and but for magnetic metals and some other magnets set the film's thinning and inner displacements and each slab's far face, which DFT holds as they are. r²SCAN+rVV10 in our DFT code (PAW, 480 eV, dipole correction) relaxed up to 6 Å on each side of the interface, and the same atoms of each slab alone, for up to three pairs of endings. The values are those of the pair with the highest work of separation less the cost of its two cuts, which is the potential's less what the bare slabs gain in DFT. Band edges are those of the unstrained bulk crystals in HSE06, plus any spin–orbit shift from r²SCAN in VASP, lined up by the atoms' potentials in each slab's middle, and followed to the interface along any field there.", "check_against_measurements": {"summary": "The barriers were compared with published measurements on 249 pairs, whatever face was measured and with a pair's two barriers related by its measured gap, and were 0.45 eV off for electrons and 0.53 for holes (root mean square), with the largest misses on wide gaps. Their differences between two substrates under one metal beat predicting none, though for electrons only narrowly without the gaps of over 5 eV, but those between two metals on one substrate didn't: they were 0.44 eV off against 0.38, though 70% of those measured at 0.2 eV or more had the right sign. The works were compared with those of 62 pairs, mostly from liquid drops on ceramics or glass and then raised by 28% (the median by which the solid metals' calculated surface energies exceed their liquids' measured surface tensions), and were 0.76 J/m² too high on average, most of all on nitrides, SiC and diamond, and their differences were worse than predicting none (1.04 against 0.54 J/m²). The dipole is unchecked. Where two metals' barriers were calculated to differ by 0.65 eV or more, the measured difference was typically a third of that, so a ranking of metals is the calculation's, and may not hold in real contacts. The 25 electron barriers that were calculated at 0.6 eV or less, with 1.5 eV or more for holes, were 0.5 eV too low on average. About a fifth of the library was added after this comparison: most of its magnets, ordered alloys and semimetals, every crystal of over 24 atoms, and those with Pr, Nd or a noble gas. Eleven electron barriers with those metals, seven of them Cr's, were then 0.77 eV off, or 0.43 without Cr on BN, which was 2.2 eV too low. Three more were stopped unfinished.", "properties": {"electron barrier": {"bar": "missed, with an error in a change of substrate of 0.63 eV, against a bar of 0.40 and 1.31 for predicting no change", "least_change_taken_as_resolved": "0.65 eV"}, "hole barrier": {"bar": "missed, with an error in a change of substrate of 0.80 eV, against a bar of 0.40 and 1.71 for predicting no change", "least_change_taken_as_resolved": "0.8 eV"}}, "failed": {"a barrier's change between two metals on one substrate": "an error of 0.44 eV, against a bar of 0.40 and 0.38 for predicting no change", "work of separation": "an error in a change of 1.04 J/m², against a bar of 0.45 and 0.54 for predicting no change"}}, "known_limit": "Against measurements of liquid metals on crystals with a gap, this method's works of separation did worse than predicting no change. They are those of ideal, clean faces, and can be many times the measured ones, above all on diamond, SiC and nitrides. Our DFT code often warns that a k-mesh, which is shifted off Γ, lacks the crystal's symmetry. For 107 bulk crystals with that warning, the HSE06 gaps were within 0.1 eV of VASP's. Its effect on the slabs is untested.", "warnings": ["Nothing tests how far the two crystals would react in time, or whether this interface could be grown. Other faces, endings or oxygen contents can give very different values."], "caution": "Some of these results are doubtful; see the notes after them.", "substrate": {"formula": "SrO", "space_group": "Fm-3m", "lattice_lengths_A": [5.149, 5.149, 5.149], "face": "(100)", "cells_in_the_ending": 1, "outer_planes_before_relaxing": "SrO, SrO at 2.6 Å", "on_the_relaxed_bare_face": "each element's outermost atom lies at a depth of 0.0 Å for Sr and 0.1 Å for O", "hse06_gap_eV": 4.77, "r2scan_rvv10_gap_without_spin_orbit_coupling_eV": 3.75, "spin_orbit_coupling_included": true, "bare_ionisation_energy_eV": 4.81, "bare_electron_affinity_eV": 0.04}, "film": {"formula": "TaIr3", "space_group": "Pm-3m", "lattice_lengths_A": [3.886, 3.886, 3.886], "face": "(100)", "cells_in_the_ending": 1, "outer_planes_before_relaxing": "TaIr, Ir₂ at 1.9 Å", "on_the_relaxed_bare_face": "each element's outermost atom lies at a depth of 0.0 Å for Ir and 0.1 Å for Ta", "note": "The lattice lengths are the unstrained crystal's, and the bare levels the strained film's.", "bare_work_function_eV": 4.98}, "fit": "4 cells of TaIr₃(100) on 5 of SrO(100), with [001] along [01-3], in 66.3 Å² and 118 atoms; the film is strained by +4.8% and +4.8% in the plane and −3.1% along its normal", "values": {"electron_barrier_eV": 0.04, "hole_barrier_eV": 4.73, "work_of_separation_J_per_m2": 1.42, "shortest_distance_across_A": 2.04, "interface_dipole_eV": 4.9}, "standard_errors": {"electron_barrier_eV": 0.09, "hole_barrier_eV": 0.09, "interface_dipole_eV": 0.09}, "definitions": {"electron_barrier_eV": "The substrate's conduction edge less the Fermi level.", "hole_barrier_eV": "The Fermi level less the substrate's valence edge.", "work_of_separation_J_per_m2": "The energy to part the interface into two relaxed slabs, with the film still strained.", "shortest_distance_across_A": "The shortest distance between an atom of the substrate and one of the film.", "interface_dipole_eV": "How far joining raises the film's levels against the substrate's, from where a common vacuum level puts them.", "standard_errors": "Rough allowances for tied endings, a field in a slab, charge in r²SCAN's bands or a semimetal's gap on the k-mesh. They aren't statistical, and leave out the method's own error."}, "search": ["the learned potential PET-MAD, with D3's dispersion, relaxed 32 placings of 2 pairs of endings, and has a work of separation of 1.77 J/m² for this one", "SrO ends, before relaxing and in one cell of its face, in SrO, SrO at 2.6 Å", "TaIr₃ ends, before relaxing and in one cell of its face, in TaIr, Ir₂ at 1.9 Å"], "other_endings": ["in the same DFT with TaIr₃ ending in Ir₂, TaIr at 1.9 Å, which ranks 0.19 J/m² behind: electron barrier 1.90 eV, hole barrier 2.88 eV, dipole +3.19 eV and work of separation 1.25 J/m², with a bare work function of 5.13 eV for TaIr₃ and Ir–O nearest across (its joined cell's furthest atom, of O, moved 0.35 Å)"], "bonding": "shortest distance across 2.04 Å (Ta–O, the film's atom first); contacts within 1.17 times their covalent radii and 0.7 Å of both atoms' shortest: Ta–O 6.0 per nm² at 2.04 Å, Ir–Sr 7.5 per nm² at 2.79–3.09 Å", "structure": {"cell_A": [[3.641, 7.282, 0.0], [-7.282, 3.641, 0.0], [0.0, 0.0, 40.96]], "symbols": "Sr O Sr O Sr O Sr O Sr O Sr O Sr O Sr O Sr O Sr O Sr O Sr O Sr O Sr O Sr O Sr O Sr O Sr O Sr O Sr O Sr O Sr O Sr O Sr O Sr O Sr O Sr O Sr O Sr O Sr O Sr O Sr O Sr O Sr O Sr O Ir Ir Ta Ir Ir Ir Ta Ir Ir Ir Ta Ir Ir Ir Ta Ir Ir Ir Ta Ir Ir Ir Ta Ir Ir Ir Ta Ir Ir Ir Ta Ir Ir Ir Ta Ir Ir Ir Ta Ir Ir Ir Ta Ir Ir Ir Ta Ir", "substrate_atoms": 70, "positions_from_the_learned_potential_A": [[-3.64, 3.64, 6.75], [-1.82, 5.46, 6.82], [-1.82, 5.46, 9.3], [-3.64, 3.64, 9.3], [-3.64, 3.64, 11.88], [-1.82, 5.46, 11.88], [-1.82, 5.46, 14.46], [-3.64, 3.64, 14.46], [-3.64, 3.64, 17.03], [-1.82, 5.46, 17.03], [-1.87, 5.46, 19.53], [-3.73, 3.64, 19.66], [-3.87, 3.03, 22.33], [-2.69, 4.97, 22.89], [-3.64, 7.28, 6.75], [-1.82, 9.1, 6.82], [-1.82, 9.1, 9.3], [-3.64, 7.28, 9.3], [-3.64, 7.28, 11.88], [-1.82, 9.1, 11.88], [-1.82, 9.1, 14.46], [-3.64, 7.28, 14.46], [-3.64, 7.28, 17.03], [-1.82, 9.1, 17.03], [-1.81, 9.05, 19.53], [-3.64, 7.28, 19.64], [-3.64, 7.28, 22.47], [-1.34, 8.23, 22.89], [3.64, 7.28, 6.75], [-5.46, 5.46, 6.82], [-5.46, 5.46, 9.3], [-0.0, 0.0, 9.3], [0.0, 0.0, 11.88], [-5.46, 5.46, 11.88], [-5.46, 5.46, 14.46], [0.0, 0.0, 14.46], [0.0, 0.0, 17.03], [-5.46, 5.46, 17.03], [-5.46, 5.51, 19.53], [-7.19, 3.64, 19.65], [0.24, 0.6, 22.33], [1.34, 2.69, 22.89], [-0.0, 3.64, 6.75], [1.82, 5.46, 6.82], [1.82, 5.46, 9.3], [-0.0, 3.64, 9.3], [-0.0, 3.64, 11.88], [1.82, 5.46, 11.88], [1.82, 5.46, 14.46], [-0.0, 3.64, 14.46], [-0.0, 3.64, 17.03], [1.82, 5.46, 17.03], [1.87, 5.47, 19.53], [-0.0, 3.73, 19.65], [-0.61, 3.87, 22.33], [2.7, 5.94, 22.89], [-0.0, 7.28, 6.75], [-1.82, 1.82, 6.82], [-1.82, 1.82, 9.3], [-0.0, 7.28, 9.3], [-0.0, 7.28, 11.88], [-1.82, 1.82, 11.88], [-1.82, 1.82, 14.46], [-0.0, 7.28, 14.46], [-0.0, 7.28, 17.03], [-1.82, 1.82, 17.03], [-1.82, 1.82, 19.53], [0.0, 7.19, 19.65], [0.62, 7.05, 22.34], [-1.81, 1.82, 21.85], [0.0, 0.91, 34.21], [-2.73, 9.09, 34.21], [2.73, 6.37, 32.54], [-5.46, 3.63, 32.48], [-0.0, 0.9, 30.55], [-2.73, 9.1, 30.55], [2.71, 6.4, 28.74], [-5.46, 3.64, 28.7], [-0.03, 0.91, 26.73], [-2.72, 9.15, 26.85], [2.72, 6.15, 24.87], [-5.45, 3.63, 25.06], [1.82, 4.55, 34.21], [-4.55, 5.45, 34.21], [0.91, 2.73, 32.54], [-3.64, 7.27, 32.48], [1.82, 4.55, 30.55], [-4.55, 5.46, 30.55], [0.88, 2.71, 28.74], [-3.64, 7.28, 28.71], [1.77, 4.55, 26.86], [-4.56, 5.41, 26.85], [1.13, 2.72, 24.87], [-3.64, 7.28, 25.28], [-3.64, 2.73, 34.21], [0.91, 7.27, 34.21], [-0.91, 8.19, 32.54], [-1.82, 1.81, 32.48], [-3.64, 2.73, 30.55], [0.91, 7.28, 30.55], [-0.88, 8.2, 28.74], [-1.82, 1.82, 28.67], [-3.61, 2.71, 26.74], [0.92, 7.3, 26.73], [-1.13, 8.21, 24.86], [-1.83, 1.81, 24.92], [-1.82, 6.37, 34.21], [-0.91, 3.63, 34.21], [-2.73, 4.55, 32.54], [0.0, 5.45, 32.48], [-1.82, 6.37, 30.55], [-0.91, 3.64, 30.55], [-2.71, 4.52, 28.74], [-0.0, 5.46, 28.7], [-1.77, 6.35, 26.85], [-0.92, 3.6, 26.72], [-2.72, 4.76, 24.87], [0.0, 5.45, 25.06]], "relaxed_positions_A": [[-3.64, 3.64, 6.75], [-1.82, 5.46, 6.82], [-1.82, 5.46, 9.3], [-3.64, 3.64, 9.3], [-3.64, 3.64, 11.88], [-1.82, 5.46, 11.88], [-1.82, 5.46, 14.46], [-3.64, 3.64, 14.46], [-3.64, 3.64, 17.03], [-1.82, 5.46, 17.03], [-1.88, 5.45, 19.58], [-3.71, 3.62, 19.6], [-3.9, 3.09, 22.28], [-2.63, 5.01, 22.71], [-3.64, 7.28, 6.75], [-1.82, 9.1, 6.82], [-1.82, 9.1, 9.3], [-3.64, 7.28, 9.3], [-3.64, 7.28, 11.88], [-1.82, 9.1, 11.88], [-1.82, 9.1, 14.46], [-3.64, 7.28, 14.46], [-3.64, 7.28, 17.03], [-1.82, 9.1, 17.03], [-1.81, 9.04, 19.58], [-3.64, 7.28, 19.55], [-3.64, 7.28, 22.4], [-1.38, 8.29, 22.7], [3.64, 7.28, 6.75], [-5.46, 5.46, 6.82], [-5.46, 5.46, 9.3], [-0.0, 0.0, 9.3], [0.0, 0.0, 11.88], [-5.46, 5.46, 11.88], [-5.46, 5.46, 14.46], [0.0, 0.0, 14.46], [0.0, 0.0, 17.03], [-5.46, 5.46, 17.03], [-5.47, 5.52, 19.58], [-7.21, 3.66, 19.6], [0.26, 0.54, 22.28], [1.38, 2.63, 22.7], [-0.0, 3.64, 6.75], [1.82, 5.46, 6.82], [1.82, 5.46, 9.3], [-0.0, 3.64, 9.3], [0.0, 3.64, 11.88], [1.82, 5.46, 11.88], [1.82, 5.46, 14.46], [0.0, 3.64, 14.46], [0.0, 3.64, 17.03], [1.82, 5.46, 17.03], [1.88, 5.47, 19.58], [-0.02, 3.71, 19.6], [-0.55, 3.89, 22.28], [2.63, 5.9, 22.7], [-0.0, 7.28, 6.75], [-1.82, 1.82, 6.82], [-1.82, 1.82, 9.3], [-0.0, 7.28, 9.3], [0.0, 7.28, 11.88], [-1.82, 1.82, 11.88], [-1.82, 1.82, 14.46], [0.0, 7.28, 14.46], [0.0, 7.28, 17.03], [-1.82, 1.82, 17.03], [-1.82, 1.82, 19.61], [0.02, 7.21, 19.6], [0.55, 7.02, 22.28], [-1.82, 1.82, 22.08], [0.0, 0.91, 33.99], [-2.73, 9.1, 33.98], [2.73, 6.37, 32.32], [-5.46, 3.64, 32.26], [0.0, 0.91, 30.33], [-2.73, 9.1, 30.32], [2.71, 6.4, 28.52], [-5.46, 3.64, 28.52], [-0.05, 0.91, 26.51], [-2.71, 9.17, 26.67], [2.7, 6.14, 24.73], [-5.46, 3.64, 24.89], [1.82, 4.55, 33.99], [-4.55, 5.45, 33.98], [0.91, 2.73, 32.32], [-3.64, 7.28, 32.26], [1.82, 4.55, 30.33], [-4.55, 5.46, 30.32], [0.88, 2.71, 28.52], [-3.64, 7.28, 28.52], [1.75, 4.56, 26.67], [-4.57, 5.39, 26.67], [1.14, 2.7, 24.73], [-3.64, 7.28, 25.18], [-3.64, 2.73, 33.99], [0.91, 7.27, 33.98], [-0.91, 8.19, 32.32], [-1.82, 1.81, 32.26], [-3.64, 2.73, 30.33], [0.91, 7.28, 30.32], [-0.88, 8.21, 28.52], [-1.82, 1.82, 28.46], [-3.59, 2.72, 26.52], [0.92, 7.33, 26.52], [-1.13, 8.22, 24.73], [-1.83, 1.82, 24.55], [-1.82, 6.37, 33.99], [-0.91, 3.63, 33.98], [-2.73, 4.55, 32.32], [0.0, 5.46, 32.26], [-1.82, 6.37, 30.33], [-0.91, 3.64, 30.32], [-2.71, 4.51, 28.52], [0.0, 5.46, 28.52], [-1.75, 6.35, 26.67], [-0.92, 3.58, 26.51], [-2.71, 4.77, 24.73], [0.0, 5.46, 24.89]], "largest_force_eV_per_A": 0.046}, "notes_on_the_results": {"warnings": ["The slab of SrO carries a field, by which its levels are put 0.57 eV lower at the interface than in its middle. The values are less sure for that."]}, "run_times": ["structure search with the learned potential PET-MAD and D3 (118 atoms): 148 s on 16 vCPUs (Intel Xeon).", "r²SCAN+rVV10 potentials and edges of a bulk crystal in our DFT code (2 atoms): 6 s on 16 vCPUs (Intel Xeon).", "HSE06 band edges of a bulk crystal in our DFT code (2 atoms): 6 s on 16 vCPUs (Intel Xeon).", "r²SCAN+rVV10 relaxation of a slab in our DFT code (118 atoms): 3,470 s on 16 vCPUs (Intel Xeon).", "r²SCAN+rVV10 single point of a slab in our DFT code (118 atoms): 2,465 s on 16 vCPUs (Intel Xeon).", "r²SCAN+rVV10 relaxation of a slab in our DFT code, 4 runs (48 to 118 atoms): 30 to 433 s each on 16 vCPUs (AMD EPYC, Intel Xeon).", "r²SCAN+rVV10 single point of a slab in our DFT code, 4 runs (48 to 118 atoms): 36 to 294 s each on 16 vCPUs (AMD EPYC, Intel Xeon)."]}